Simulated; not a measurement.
{"property": "binding of a point defect to a dislocation", "host": "Mo", "host_structure": "bcc", "dislocation": "⟨100⟩ edge dislocation", "burgers_vector": "⟨100⟩, 3.13 Å long", "line": "⟨011⟩", "glide_plane": "{011}", "defect": "Pd in place of Mo", "series": ["Substitutes for Mo, and its vacancy, at the ⟨100⟩ edge dislocation in Mo, by defect", "Pd in place of Mo at the dislocations of Mo, by dislocation", "Substitutional Pd at the ⟨100⟩ edge dislocation in bcc elements, by host"], "definition": "The defect's energy in the perfect crystal less that at its best place found at the core, each over the same cell without it, so that a positive value means attraction. The defect is defined by the atoms added and removed, and may take any shape.", "cell": "A periodic cell of 588 atoms, 8.9 Å long along the line, has two straight dislocations of opposite sign. Each lies 20 Å from the nearest other, and the cell was strained to cancel its mean normal stresses across the line, which leaves shear stresses of up to 0.5 GPa. One dislocation takes the defect.", "method": "Plane-wave PAW DFT in our DFT code, at 0 K, with no vibrations or spin–orbit coupling. Every run has a cutoff of 330 eV (the middle of its fade, and below the program's default for many elements) and Gaussian smearing of 0.25 eV. PBEsol relaxed the structures, at its own lattice. The values in r²SCAN and RPBE are single points on those, scaled to each one's own volume. Each supercell's energy follows our DFT code's search for lower electronic states, magnetic ones included. The reference is a perfect supercell of 252 atoms with the same length along the line. Forces are under 0.02 eV/Å, with the atoms over 11 Å across the line from the defect held, on a 1×1×2 k-mesh that is shifted by a quarter step. Half-shifted meshes of 2×2×7 and 3×3×7 in the two cells, run from the same moments with no new search, change PBEsol's binding by -0.01 eV, which is added to each method's value. They also decide between places within 0.08 eV.", "search": "At the core the learned potential PET-MAD made 47 relaxations, from unlike sites and from random leaps. DFT relaxed 4 structures: the lowest of those and some sites picked for their strain or bonding. The perfect crystal was searched likewise, with 1 in DFT.", "known_errors": "This kind of calculation narrowly missed its check against measurements. r²SCAN gave 9 of 13 bindings within a factor of 1.5 (median error 18%), while H in Al, N in Fe, O in Ta and Ag in Al were 36 to 70% too weak. Differences between like cases had 13 of 16 signs right, but a median error of 53%, where 50% was allowed. That covers only the hosts Al, Fe, Ni, Cu, Ag, Ta and W. In a test with embedded-atom potentials, this cell bound a vacancy 3% more strongly in W and 0% more strongly in Fe than a cell over twice as wide. In 5 DFT repeats, a line at least half as long again changed the binding by 0.015 eV (3%) on average. In 11 random cases, a search twice as wide and from another seed changed none by over 0.03 eV (3%). On nine bindings in Al, Cu, Mo and W, eight of them in smaller cells, r²SCAN in VASP differed by 0.012 eV (2%) on average, and by at most 0.035 eV (9%). On 27 in Al, Nb and Ta it differed by 0.029 eV (4%) on average, and most for Fe, whose moments differed too: by 0.12 eV (14%) in Ta, and by 0.23 eV in Nb, where our DFT code found no binding. In 58 tests of r²SCAN, PBEsol and RPBE on small cells, these settings gave forces within 0.5% of those at 600 eV with the default cores.", "binding_energy_eV": {"PBEsol": 1.28, "r²SCAN": 1.34, "RPBE": 1.18}, "agreement": "All find attraction. They span 0.16 eV, or 13% of their mean size.", "by_place": {"about": "PBEsol's binding at each unlike place that it relaxed, on the relaxations' mesh, plus the finer meshes' change of the best place's binding. So the other rows can be 0.1 eV off.", "columns": ["x from the core's middle (Å)", "y", "the clean site's volume (% over the crystal's)", "nearest atoms", "binding (eV)"], "rows": [[0.8, -1.4, -6.2, "11 Mo at 2.57–3.03 Å", 1.28], [-0.6, -1.0, 1.6, "9 Mo at 2.52–2.91 Å", 1.27], [0.8, 1.3, 23.7, "9 Mo at 2.55–3.16 Å", 1.23], [3.9, -14.6, -0.3, "14 Mo at 2.74–3.11 Å", 0.02, "between the dislocations"]]}, "structures_in_PBEsol": {"about": "Of the main states. Atoms are given in Å from the guest, with z along the line, and at the core y normal to {011}. The crystal's nearest neighbours are 2.71 Å apart. A Löwdin charge depends on its basis, and suits only a comparison of the two places.", "clean_core": {"atoms_unlike_the_crystal's_by_common_neighbour_analysis_in_4.43_ang_of_line": {"other": 12}}, "at_the_core": {"ang_from_the_core's_middle": 1.6, "side": "the extra half-plane's (compressed)", "clean_site's_Voronoi_volume_percent_over_the_crystal's": -6.2, "nearest_atoms": "11 Mo at 2.57–3.03 Å", "ang_off_its_site": 0.06, "host_atoms_that_moved_over_0.3_bonds": 0, "Lowdin_charge_e": 0.29, "moment_added_to_the_cell_muB": 0.0, "atoms": ["Pd 0.00 0.00 0.00", "Mo 0.50 2.52 0.00", "Mo -1.53 -2.09 0.00", "Mo 1.50 -2.12 0.00", "Mo 1.33 0.21 -2.26", "Mo 1.33 0.21 2.27", "Mo -1.39 0.29 2.24", "Mo -1.39 0.28 -2.24", "Mo 2.70 0.31 0.00", "Mo -2.70 0.41 0.00", "Mo -0.01 -2.10 -2.18", "Mo -0.01 -2.10 2.18", "Mo 2.25 2.54 -2.21", "Mo 2.25 2.54 2.21"]}, "in_the_perfect_crystal": {"nearest_atoms": "14 Mo at 2.76–3.08 Å", "ang_off_its_site": 0.0, "host_atoms_that_moved_over_0.3_bonds": 0, "Lowdin_charge_e": 0.27, "moment_added_to_the_cell_muB": 0.0, "atoms": ["Pd 0.00 0.00 0.00", "Mo -1.59 0.00 -2.25", "Mo -1.59 2.25 0.00", "Mo -1.59 -2.26 0.00", "Mo 1.60 -2.25 0.00", "Mo 1.59 0.00 2.26", "Mo 1.60 0.00 -2.26", "Mo 1.60 2.26 0.00", "Mo -1.59 0.00 2.26", "Mo 0.00 -2.18 -2.17", "Mo 0.00 2.18 -2.17", "Mo -3.08 0.00 0.00", "Mo 0.00 -2.18 2.18", "Mo 0.00 2.18 2.18", "Mo 3.08 0.00 0.00"]}}, "run_times": ["PBEsol relaxation of the host alone in the dipole's cell, with a search for lower electronic states, in our DFT code (588 atoms): 166 s on one H200.", "a search of a defect's sites and shapes, with the learned potential PET-MAD, 2 runs (252 to 588 atoms): 72 to 137 s each on 16 vCPUs (Intel Xeon).", "PBEsol relaxation of the defect in the dipole's cell, with a search for lower electronic states, in our DFT code, 4 runs (588 atoms): 164 to 179 s each on one H100.", "PBEsol single point of the host alone in the dipole's cell, on a finer mesh, in our DFT code (588 atoms): 70 s on one H200.", "PBEsol single point of the defect in the dipole's cell, on a finer mesh, in our DFT code, 3 runs (588 atoms): 76 to 84 s each on one H100.", "r²SCAN single point of the defect in the dipole's cell, with a search for lower electronic states, in our DFT code (588 atoms): 255 s on one H100.", "r²SCAN single point of the host alone in the dipole's cell, with a search for lower electronic states, in our DFT code (588 atoms): 254 s on one H200.", "RPBE single point of the defect in the dipole's cell, with a search for lower electronic states, in our DFT code (588 atoms): 142 s on one H100.", "RPBE single point of the host alone in the dipole's cell, with a search for lower electronic states, in our DFT code (588 atoms): 136 s on one H200.", "PBEsol relaxation of the host alone in the perfect supercell, with a search for lower electronic states, in our DFT code (252 atoms): 1,207 s on 16 vCPUs (AMD EPYC).", "PBEsol relaxation of the defect in the perfect supercell, with a search for lower electronic states, in our DFT code (252 atoms): 37 s on one H100.", "PBEsol single point of the host alone in the perfect supercell, on a finer mesh, in our DFT code (252 atoms): 23 s on one H200.", "PBEsol single point of the defect in the perfect supercell, on a finer mesh, in our DFT code (252 atoms): 29 s on one H100.", "r²SCAN single point of the defect in the perfect supercell, with a search for lower electronic states, in our DFT code (252 atoms): 55 s on one H100.", "r²SCAN single point of the host alone in the perfect supercell, with a search for lower electronic states, in our DFT code (252 atoms): 2,073 s on 16 vCPUs (AMD EPYC).", "RPBE single point of the defect in the perfect supercell, with a search for lower electronic states, in our DFT code (252 atoms): 33 s on one H100.", "RPBE single point of the host alone in the perfect supercell, with a search for lower electronic states, in our DFT code (252 atoms): 1,298 s on 16 vCPUs (AMD EPYC)."]}